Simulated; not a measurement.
{"formula": "Li11GeAs5", "space_group": "Cm", "property": "Bader charges", "method": {"name": "r²SCAN, with Bader's analysis of the density", "program": "our DFT code", "known_error": "In our tests on over 100 crystals, our DFT code's and VASP's mean charges of an element differed by 0.01 e in the median, and by about 0.3 e at most, in perchlorates, where our DFT code's match a calculation with all the electrons."}, "notes": ["Sites are numbered by element in the order of the structure's list, and are given only where an element's atoms differ by 0.05 e or more.", "A Bader charge is not an oxidation state: in a salt it's usually smaller, and in an alloy it also counts how the atoms share the space.", "Our own script averages the atoms' charges, and gives any maximum of the density on a bond between two like atoms of a non-metal or metalloid to those atoms.", "Electrons between the atoms, as in an electride, count as an atom's unless the density has a maximum there."], "caution": "The crystal's structure or ground state is in some doubt; see the notes after the results.", "values": {"mean_charges_e": {"Li": 0.86, "Ge": 0.39, "As": -1.97}, "charges_of_unlike_sites_e": {"As1": -2.49, "As2": -2.49, "As3": -1.74, "As4": -1.74, "As5": -1.4}, "mean_basin_volumes_Å3": {"Li": 3.8, "Ge": 20.7, "As": 43.7}}, "structure": {"cell": {"a": 14.229, "b": 4.238, "c": 10.591, "beta": 118.61}, "sites": [["Li", "2a", 0, 0, 0], ["Li", "2a", 0.0016, 0, 0.5201], ["Li", "2a", 0.1784, 0, 0.8223], ["Li", "2a", 0.1988, 0, 0.3285], ["Li", "2a", 0.3992, 0, 0.2123], ["Li", "2a", 0.5659, 0, 0.1628], ["Li", "2a", 0.6001, 0, 0.9319], ["Li", "2a", 0.5999, 0, 0.4415], ["Li", "2a", 0.789, 0, 0.7297], ["Li", "2a", 0.7998, 0, 0.2482], ["Li", "2a", 0.816, 0, 0.0151], ["Ge", "2a", 0.4064, 0, 0.6509], ["As", "2a", 0.0027, 0, 0.2658], ["As", "2a", 0.2018, 0, 0.0861], ["As", "2a", 0.3898, 0, 0.8735], ["As", "2a", 0.5851, 0, 0.6783], ["As", "2a", 0.8055, 0, 0.5008]], "relaxed_in": "r²SCAN", "starting_structure": "a guess, made by putting other elements into another crystal's structure, and relaxing or resizing it with learned potentials"}, "ground_state": {"method": "r²SCAN", "program": "our DFT code", "energy_above_hull_meV_per_atom": 14, "magnetic_order": "none"}, "notes_on_the_results": {"notes": ["The remaining notes are on the crystal's structure and ground state.", "The ground state's bands, in r²SCAN, touch or overlap only slightly, and that functional can close a real gap."]}, "run_times": {"this_property": ["Our DFT code, r²SCAN single point with Bader charges (17 atoms, 400 k-points): 36 s on 16 vCPUs (Intel Xeon)."]}}